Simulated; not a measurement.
{"formula": "KMo2S4", "space_group": "P2", "property": "orbital make-up of the electronic states", "method": {"name": "r²SCAN, with Löwdin's projections of the states", "program": "our DFT code", "known_error": "In our tests on 61 crystals, our DFT code and VASP agreed within 0.05 eV on a centre and 1 point on a share nine times in ten, but another choice of orbitals often changes a share by 10 to 60% of itself, and typically moves a centre by 0.1 eV, or by 0.3 for an early metal's d and 0.7 for a metal's p."}, "notes": ["Our DFT code projects the states on free atoms' orbitals, made orthogonal by Löwdin's method, and our own script averages over energy, so counts and shares are approximate.", "A shell's centre is the mean energy of the middle 80% of its filled states, over all its element's atoms, and its marks are the means around their 10% and 90% points. Its count includes its share of the bonds, so a formally empty shell has one too.", "Energies are from the valence-band top, and states are counted down to −17 eV. A shell may have gaps between its marks, so its centre is a mean and needn't be a level. Weight in a distant band can pull a mark far out, and the centre too.", "The shares of the highest filled and the lowest empty state are means over any states that are degenerate with them. Those within 0.3 eV can differ, since a flatter band nearby can outweigh that state.", "The rest of the states lies in shells that aren't named, such as most elements' outer s, or in no orbital, as between the atoms. Most metals' empty p shells aren't projected on, so their neighbours' counts and shares take in part of that weight."], "caution": "The crystal's structure or ground state is in some doubt; see the notes after the results.", "structure": {"cell": {"a": 6.612, "b": 5.763, "c": 15.919, "beta": 90.7}, "sites": [["K", "1a", 0, 0, 0], ["K", "1b", 0, 0.2085, 0.5], ["K", "1c", 0.5, 0.2619, 0], ["K", "1d", 0.5, 0.709, 0.5], ["Mo", "2e", 0.0162, 0.3457, 0.7493], ["Mo", "2e", 0.2465, 0.7375, 0.756], ["Mo", "2e", 0.2542, 0.7346, 0.2427], ["Mo", "2e", 0.4765, 0.3478, 0.7502], ["S", "2e", 0.0003, 0.6234, 0.8588], ["S", "2e", 0.0056, 0.9558, 0.3281], ["S", "2e", 0.2442, 0.4661, 0.6432], ["S", "2e", 0.2484, 0.1236, 0.8389], ["S", "2e", 0.2512, 0.133, 0.1687], ["S", "2e", 0.2573, 0.4471, 0.3488], ["S", "2e", 0.4926, 0.9618, 0.6725], ["S", "2e", 0.498, 0.6349, 0.8593]], "relaxed_in": "r²SCAN", "starting_structure": "a guess, made by putting other elements into another crystal's structure, and relaxing or resizing it with learned potentials"}, "values": {"filled_shells": {"K 3p": {"electrons_per_atom": 6.0, "centre_eV": -14.39, "lower_mark_eV": -14.6, "upper_mark_eV": -13.9}, "Mo 4d": {"electrons_per_atom": 5.0, "centre_eV": -3.15, "lower_mark_eV": null, "upper_mark_eV": -0.7}, "S 3p": {"electrons_per_atom": 4.5, "centre_eV": -3.47, "lower_mark_eV": -5.5, "upper_mark_eV": -1.2}}, "shares_within_0.3_eV_of_the_valence_band_top_percent": {"Mo 4d": 56, "S 3p": 41, "the rest": 3}, "shares_within_0.3_eV_of_the_conduction_band_bottom_percent": {"Mo 4d": 79, "S 3p": 15, "the rest": 6}, "shares_of_the_highest_filled_state_percent": {"Mo 4d": 60, "S 3p": 37, "the rest": 3}, "shares_of_the_lowest_empty_state_percent": {"Mo 4d": 81, "S 3p": 11, "the rest": 8}}, "ground_state": {"method": "r²SCAN", "program": "our DFT code", "energy_above_hull_meV_per_atom": 0, "magnetic_order": "none"}, "notes_on_the_results": {"notes": ["Part of Mo 4d lies far down, among the s bands, which pull its lower mark down to −7.9 eV, so that isn't given as a value.", "The highest energy at which K 3p holds most of the states is −14.03 eV, with no empty range between that and the next filled states.", "The remaining notes are on the crystal's structure and ground state.", "The crystal's relaxation began in space group P1 with 28 atoms in the primitive cell, and ended within 0.03 Å of the higher symmetry of space group P2.", "In r²SCAN, a gap as narrow as this crystal's is often half the real one, or less."]}, "run_times": {"this_property": ["Our DFT code, r²SCAN single point with density of states (28 atoms, 75 k-points, 360-point k-mesh for the density of states): 5.1 min on 16 vCPUs (Intel Xeon)."]}}